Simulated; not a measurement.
{"series": "Ordered monolayers: R = 1H,1H,2H,2H-perfluorodecyl; bare tetragonal W₂N(001), of the β-Mo₂N type, with an N-rich top layer; 2.18 molecules per nm²", "what_changes": "the head", "about": "These values are gathered from the members' own records, and the series may have further members that aren't given here. A pair of members is compared in the methods that have both. The methods disagree on it if two put it in opposite orders, each by more than any stated margin, and it's otherwise too close to tell if one is within that margin. Signs are counted likewise. A percentage is null where the mean size is within the margin. Agreement between methods doesn't show that they're right.", "quantities": [{"quantity": "the energy of the equation, per molecule, in eV", "methods_and_checks": ["Plane-wave PAW DFT in VASP 6.6.1, at 0 K with no vibrations. rev-vdW-DF2 relaxed the structures, and r²SCAN+rVV10, optB88-vdW and BEEF-vdW are single points on those. These calculations missed our marks against measured monolayers, as their changes of work function are off by 69 to 87%, mostly too negative, and their energies are unchecked. A second, harder search of 55 random layers found a packing over 0.1 eV lower for 3 of them, by up to 0.3 eV (16%). It moved their changes of work function, which depend strongly on the packing, by about 0.14 eV (12%) on average, and by up to 1.6 eV."], "members": [{"member": "R–COOH → RCOO* + ½ H₂", "rev-vdW-DF2": -3.19, "r²SCAN+rVV10": -3.66, "optB88-vdW": -3.69, "BEEF-vdW": -3.01}, {"member": "R–NH₂ → RNH₂*", "rev-vdW-DF2": -2.15, "r²SCAN+rVV10": -2.48, "optB88-vdW": -2.58, "BEEF-vdW": -1.88}, {"member": "R–PO(OH)₂ → RPO₃H* + ½ H₂", "rev-vdW-DF2": -3.75, "r²SCAN+rVV10": -4.27, "optB88-vdW": -4.29, "BEEF-vdW": -3.47}, {"member": "R–SH → RS* + ½ H₂", "rev-vdW-DF2": -2.46, "r²SCAN+rVV10": -2.84, "optB88-vdW": -2.91, "BEEF-vdW": -2.2}], "agreement": {"margin": 0.1, "all methods": {"on_each_member's_sign": {"agree": 4, "disagree": 0}, "on_each_pair's_order": {"agree": 6, "disagree": 0}}, "r²SCAN+rVV10 against rev-vdW-DF2": {"on_each_member's_sign": {"agree": 4, "disagree": 0}, "on_each_pair's_order": {"agree": 6, "disagree": 0}, "mean_difference": -0.425, "mean_absolute_difference_as_percent_of_the_mean_size": 14.7, "mean_absolute_difference_in_changes_between_members_as_percent_of_their_mean_size": 11.9}, "optB88-vdW against rev-vdW-DF2": {"on_each_member's_sign": {"agree": 4, "disagree": 0}, "on_each_pair's_order": {"agree": 6, "disagree": 0}, "mean_difference": -0.48, "mean_absolute_difference_as_percent_of_the_mean_size": 16.6, "mean_absolute_difference_in_changes_between_members_as_percent_of_their_mean_size": 6.9}, "BEEF-vdW against rev-vdW-DF2": {"on_each_member's_sign": {"agree": 4, "disagree": 0}, "on_each_pair's_order": {"agree": 6, "disagree": 0}, "mean_difference": 0.247, "mean_absolute_difference_as_percent_of_the_mean_size": 8.6, "mean_absolute_difference_in_changes_between_members_as_percent_of_their_mean_size": 5.6}}}, {"quantity": "the change of work function, in eV", "methods_and_checks": ["Plane-wave PAW DFT in VASP 6.6.1, at 0 K with no vibrations. rev-vdW-DF2 relaxed the structures, and r²SCAN+rVV10, optB88-vdW and BEEF-vdW are single points on those. These calculations missed our marks against measured monolayers, as their changes of work function are off by 69 to 87%, mostly too negative, and their energies are unchecked. A second, harder search of 55 random layers found a packing over 0.1 eV lower for 3 of them, by up to 0.3 eV (16%). It moved their changes of work function, which depend strongly on the packing, by about 0.14 eV (12%) on average, and by up to 1.6 eV."], "members": [{"member": "R–COOH → RCOO* + ½ H₂", "rev-vdW-DF2": -0.49, "r²SCAN+rVV10": -0.41, "optB88-vdW": -0.45, "BEEF-vdW": -0.4}, {"member": "R–NH₂ → RNH₂*", "rev-vdW-DF2": -0.75, "r²SCAN+rVV10": -0.72, "optB88-vdW": -0.73, "BEEF-vdW": -0.7}, {"member": "R–PO(OH)₂ → RPO₃H* + ½ H₂", "rev-vdW-DF2": 0.18, "r²SCAN+rVV10": 0.29, "optB88-vdW": 0.22, "BEEF-vdW": 0.27}, {"member": "R–SH → RS* + ½ H₂", "rev-vdW-DF2": 0.37, "r²SCAN+rVV10": 0.51, "optB88-vdW": 0.42, "BEEF-vdW": 0.46}], "agreement": {"margin": 0.3, "all methods": {"on_each_member's_sign": {"agree": 3, "disagree": 0, "too_close_to_tell": 1}, "on_each_pair's_order": {"agree": 4, "disagree": 0, "too_close_to_tell": 2}}, "r²SCAN+rVV10 against rev-vdW-DF2": {"on_each_member's_sign": {"agree": 3, "disagree": 0, "too_close_to_tell": 1}, "on_each_pair's_order": {"agree": 4, "disagree": 0, "too_close_to_tell": 2}, "mean_difference": 0.09, "mean_absolute_difference_as_percent_of_the_mean_size": 20.1, "mean_absolute_difference_in_changes_between_members_as_percent_of_their_mean_size": 8.9}, "optB88-vdW against rev-vdW-DF2": {"on_each_member's_sign": {"agree": 3, "disagree": 0, "too_close_to_tell": 1}, "on_each_pair's_order": {"agree": 4, "disagree": 0, "too_close_to_tell": 2}, "mean_difference": 0.0375, "mean_absolute_difference_as_percent_of_the_mean_size": 8.4, "mean_absolute_difference_in_changes_between_members_as_percent_of_their_mean_size": 2.2}, "BEEF-vdW against rev-vdW-DF2": {"on_each_member's_sign": {"agree": 3, "disagree": 0, "too_close_to_tell": 1}, "on_each_pair's_order": {"agree": 4, "disagree": 0, "too_close_to_tell": 2}, "mean_difference": 0.08, "mean_absolute_difference_as_percent_of_the_mean_size": 17.9, "mean_absolute_difference_in_changes_between_members_as_percent_of_their_mean_size": 3.0}}}]}